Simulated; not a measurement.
{"formula": "Ba4CaCu3O9", "space_group": "Pm-3n", "property": "plasma frequency and Fermi velocity", "method": {"name": "r²SCAN", "program": "The DFT code and BoltzTraP2 26.3.1", "known_error": "In our tests on 28 metals, its plasma frequencies missed the measured ones by 13% in the median and were mostly too high, most of all in the magnets Fe and FeSn, at 1.7 and 2.6 times the measured."}, "notes": ["BoltzTraP2 interpolated the bands from 280 irreducible k-points. The sums over the Fermi surface are at 300 K, without spin–orbit coupling. The plasma frequency is Drude's, unscreened. All electrons are taken to have one mean free path λ, which isn't calculated. Correlations that make electrons heavier are left out."], "caution": "The crystal's structure or ground state is in some doubt; see the notes after the results.", "values": {"plasma_frequency_eV": 2.3, "rms_fermi_velocity_1e5_m_per_s": 3.63, "resistivity_times_mean_free_path_1e-16_ohm_m2": 42.9}, "structure": {"cell": {"a": 8.058}, "sites": [["Ba", "8e", 0.25, 0.25, 0.25], ["Ca", "2a", 0, 0, 0], ["Cu", "6b", 0, 0.5, 0.5], ["O", "6c", 0.25, 0, 0.5], ["O", "12f", 0.2785, 0, 0]], "relaxed_in": "r²SCAN", "starting_structure": "a guess, made by putting other elements into another crystal's structure, and relaxing or resizing it with learned potentials"}, "ground_state": {"method": "r²SCAN", "program": "dft", "energy_above_hull_meV_per_atom": 15, "magnetic_order": "none"}, "notes_on_the_results": {"notes": ["On their own k-mesh, these sums have 0.24 states per eV and atom at the Fermi level.", "The remaining notes are on the crystal's structure and ground state.", "By the formula's charges, there are holes on its Cu or its anions, which r²SCAN may spread too far. So the real crystal may have moments or a gap, as most other salts with such holes do in our calculations."]}, "run_times": {"this_property": ["r²SCAN single point with band energies, 9 runs (34 atoms, 5×5×5 k-mesh): from 13 s (bands at 14 k-points) to 92 s (bands at 320 k-points) on 16 vCPUs, summing to 7.5 min.", "BoltzTraP2, band interpolation and Boltzmann transport, 5 runs (34 atoms, 15 bands): from 7 s (28 irreducible k-points) to 10 s (280 irreducible k-points) on 4 vCPUs (Intel Xeon), summing to 42 s.", "Together these used 2.0 vCPU-hours."]}}